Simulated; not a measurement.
{"material": "amorphous Ge₃₂Si₁₆Sb₇Te₂₃.₄Se₂₁.₆", "family": "chalcogenide glasses", "design": {"Ge": 32, "As": 0, "Sb": 7, "Si": 16, "Ga": 0, "chalcogens": {"Te": 52, "Se": 48}}, "nominal_atomic_percent": {"Ge": 32, "Si": 16, "Sb": 7, "Te": 23.4, "Se": 21.6}, "method": "One small cell of this glass, which a learned potential quenched from the melt. r²SCAN-D3 in the DFT code relaxed the atoms without spin, in a cell whose volume the potential had set, and HSE06 was run on the result. A gap lies between a cell's highest filled and lowest empty levels at Γ. The gap without tail states leaves about four orbitals per hundred atoms out of each band. The formation energy is from the elements' crystals, with no correction. The quench is many orders of magnitude faster than any real melt's, and the glass has no hydrogen or pores, so a deposited film may be denser or lighter. This composition may crystallise or unmix when it is really melted. In tests r²SCAN-D3 lowered the potential's resting cells by 20 to 75 meV/atom, so the potential's structures are approximate.", "check_against_measurements": "None of these values has been checked against measurements.", "atoms_in_the_cell": {"Ge": 26, "Sb": 6, "Se": 18, "Si": 13, "Te": 19}, "shows_crystalline_order": false, "formation_energy_ev_per_atom": -0.017, "r2scan_gap_ev": 0.4, "r2scan_gap_without_tail_states_ev": 1.078, "hse06_gap_ev": 0.537, "hse06_gap_without_tail_states_ev": 1.386, "relaxation": {"converged": true, "steps": 12, "energy_change_ev": -2.461, "largest_force_left_ev_per_angstrom": 0.071}, "structure_from_the_learned_potential": {"cubic_cell_side_angstrom": 13.527, "positions_angstrom": {"Ge": [[9.747, 1.723, 7.067], [8.66, 4.716, 4.714], [12.478, 12.417, 1.626], [12.633, 4.269, 9.296], [0.211, 8.369, 9.091], [7.108, 12.651, 1.351], [10.953, 5.619, 4.952], [2.874, 12.169, 12.585], [12.055, 0.342, 13.162], [1.956, 1.672, 11.371], [7.803, 2.829, 6.021], [5.113, 0.178, 5.156], [12.375, 8.69, 2.921], [1.677, 5.49, 11.695], [11.408, 7.928, 5.884], [5.518, 0.406, 7.572], [10.148, 11.723, 2.272], [2.45, 8.845, 1.712], [12.035, 2.653, 7.39], [11.784, 2.681, 11.05], [7.003, 1.371, 4.156], [7.108, 6.525, 7.51], [8.433, 4.135, 2.335], [9.585, 1.392, 13.137], [13.193, 6.45, 10.525], [0.402, 10.35, 1.723]], "Sb": [[4.745, 11.153, 4.359], [7.382, 2.715, 10.123], [7.71, 8.504, 2.12], [9.104, 6.304, 0.874], [12.547, 12.123, 6.371], [4.257, 5.749, 2.247]], "Se": [[13.313, 0.474, 3.245], [6.337, 11.619, 10.678], [11.133, 7.145, 11.518], [9.921, 3.631, 12.261], [12.696, 12.725, 11.145], [2.118, 11.395, 4.472], [11.226, 11.074, 8.398], [13.361, 9.563, 13.013], [7.62, 10.621, 7.257], [1.527, 10.264, 9.78], [3.19, 13.464, 1.398], [3.955, 2.841, 12.378], [13.426, 0.708, 7.616], [4.651, 9.18, 8.6], [0.048, 8.234, 4.964], [1.739, 7.166, 7.649], [8.145, 8.665, 10.375], [3.565, 6.939, 11.158]], "Si": [[8.715, 0.029, 3.1], [7.11, 1.115, 0.021], [7.09, 12.418, 8.638], [5.634, 1.45, 11.723], [10.036, 7.603, 9.557], [6.9, 8.763, 8.452], [1.965, 13.413, 3.453], [4.863, 11.858, 1.843], [3.643, 7.136, 8.91], [4.544, 13.019, 10.969], [0.758, 11.19, 11.727], [6.202, 2.739, 7.813], [11.534, 8.847, 8.144]], "Te": [[3.035, 1.719, 4.784], [10.154, 9.7, 4.086], [3.291, 13.457, 8.83], [4.856, 5.064, 7.754], [11.626, 6.067, 2.336], [7.134, 6.789, 4.898], [0.011, 2.625, 13.164], [1.78, 6.368, 0.979], [1.697, 3.63, 9.423], [12.897, 3.935, 5.321], [9.909, 13.128, 5.54], [8.63, 10.717, 0.279], [6.19, 2.734, 1.887], [10.166, 2.041, 2.222], [9.457, 5.435, 8.291], [4.249, 10.055, 0.041], [9.08, 0.467, 9.409], [5.969, 6.942, 0.342], [3.735, 8.043, 3.838]]}}, "structure_relaxed_by_dft": {"cubic_cell_side_angstrom": 13.527, "positions_angstrom": {"Ge": [[9.755, 1.595, 7.126], [8.63, 4.6, 4.781], [12.63, 12.556, 1.37], [12.773, 4.088, 9.468], [0.102, 8.114, 8.937], [7.122, 12.765, 1.216], [10.889, 5.599, 4.932], [2.616, 12.267, 12.624], [12.259, 0.564, 12.758], [2.179, 1.814, 11.476], [7.747, 2.733, 6.167], [5.177, 13.501, 5.235], [12.277, 8.674, 2.865], [1.885, 5.394, 11.675], [11.226, 7.938, 5.806], [5.623, 0.235, 7.606], [10.309, 11.886, 2.167], [2.37, 8.966, 1.789], [11.952, 2.68, 7.517], [12.074, 2.727, 11.43], [7.051, 1.229, 4.28], [7.02, 6.681, 7.5], [8.517, 4.016, 2.391], [9.494, 1.348, 12.97], [13.17, 6.316, 10.594], [0.217, 10.258, 1.473]], "Sb": [[4.912, 11.028, 4.321], [7.137, 2.613, 9.97], [7.589, 8.379, 2.076], [8.885, 6.224, 0.845], [12.646, 12.134, 6.676], [4.036, 5.671, 2.181]], "Se": [[13.512, 0.406, 3.226], [6.418, 11.712, 10.842], [11.022, 7.034, 11.493], [9.984, 3.593, 12.162], [12.947, 12.719, 10.937], [2.311, 11.257, 4.259], [11.168, 10.914, 8.506], [13.415, 9.383, 12.768], [7.806, 10.627, 7.306], [1.23, 10.203, 9.334], [3.657, 0.286, 1.756], [4.132, 3.166, 12.344], [13.435, 0.803, 7.793], [4.667, 9.453, 8.445], [13.428, 8.292, 4.931], [1.799, 7.178, 7.537], [8.041, 8.627, 10.456], [3.059, 7.572, 11.204]], "Si": [[8.644, 13.477, 2.968], [7.066, 1.272, 13.489], [7.152, 12.331, 8.757], [5.516, 1.457, 11.716], [9.917, 7.581, 9.587], [6.87, 8.884, 8.473], [2.182, 13.414, 3.507], [4.967, 11.928, 1.859], [3.548, 7.513, 9.011], [4.42, 12.981, 11.056], [0.881, 11.02, 11.457], [5.861, 2.594, 7.699], [11.412, 8.701, 8.104]], "Te": [[3.048, 1.492, 5.226], [10.111, 9.735, 3.993], [3.371, 13.278, 8.785], [4.95, 5.481, 8.537], [11.593, 6.098, 2.305], [6.97, 6.609, 4.862], [0.469, 2.892, 13.295], [1.696, 6.558, 0.906], [1.822, 3.602, 9.347], [12.647, 3.703, 5.222], [10.209, 13.14, 5.566], [8.774, 10.986, 0.22], [6.237, 2.692, 2.067], [10.14, 1.862, 2.053], [9.215, 5.473, 8.322], [4.139, 10.201, 0.09], [9.07, 0.429, 9.463], [5.917, 6.754, 0.295], [3.702, 7.912, 3.813]]}}, "run_times": ["a learned potential's quench at 0.5 K/ps in LAMMPS, 4 melts to a run, 4 runs (400 to 401 atoms): 4,543 to 8,467 s each on 4 vCPUs (AMD EPYC, Intel Xeon).", "a learned potential's quench of 6 small cells in LAMMPS (81 atoms): 221 s on 4 vCPUs (AMD EPYC).", "r²SCAN-D3 relaxation, 6 runs (79 to 82 atoms): 106 to 264 s each on 16 vCPUs (AMD EPYC).", "r²SCAN-D3 single point, 6 runs (79 to 82 atoms): 8 to 25 s each on 16 vCPUs (AMD EPYC, Intel Xeon).", "HSE06 single point, 6 runs (79 to 82 atoms): 44 to 59 s each on 16 vCPUs (AMD EPYC, Intel Xeon)."]}